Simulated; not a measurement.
{"material": "R3m InSe(0001) on P2₁2₁2₁ Rb₂S₅(001)", "family": "junctions of semiconductors and insulators", "design": {"substrate": "Rb2S5", "film": "InSe R3m", "fit": 1}, "method": "One abrupt interface between two stoichiometric slabs in vacuum, at 0 K, with the film strained to the substrate. Indices are on the axes of each space group's standard setting. Each crystal was relaxed beforehand in r²SCAN+rVV10 in VASP. The learned potential PET-MAD ranked its faces and endings, and with D3 chose the arrangement, and but for magnetic metals and some other magnets set the film's thinning and inner displacements and each slab's far face, which DFT holds as they are. r²SCAN+rVV10 in our DFT code (PAW, 480 eV, dipole correction) relaxed up to 6 Å on each side of the interface, and the same atoms of each slab alone, for up to three pairs of endings. The values are those of the pair with the highest work of separation less the cost of its two cuts, which is the potential's less what the bare slabs gain in DFT. Band edges are those of the unstrained bulk crystals in HSE06, plus any spin–orbit shift from r²SCAN in VASP, lined up by the atoms' potentials in each slab's middle, and followed to the interface along any field there.", "check_against_measurements": {"summary": "The valence offsets were compared with published measurements on 103 pairs, whatever face was measured, and the conduction offsets on 40, many of them derived from measured gaps. They were 0.91 and 0.93 eV off (root mean square). Half of the valence offsets were within 0.38 eV, but 19 missed by over 1 eV, and the worst by 3.9 eV. Sorted afterwards, those with a face that is said to be made neutral by a partly filled plane, or with a warning of a field, did no better than predicting no change, and those with a gap of over 6 eV were about 1.2 eV off. The work and the dipole are unchecked. About a fifth of the library was added after this comparison: most of its magnets, ordered alloys and semimetals, every crystal of over 24 atoms, and those with Pr, Nd or a noble gas.", "properties": {"valence offset": {"bar": "missed, with a mean error in a change of 0.92 eV, against a bar of 0.35 and 1.76 for predicting no change", "least_change_taken_as_resolved": "0.95 eV"}, "conduction offset": {"bar": "missed, with a mean error in a change of 0.70 eV, against a bar of 0.35 and 1.42 for predicting no change", "least_change_taken_as_resolved": "0.95 eV"}}}, "known_limit": "Our DFT code often warns that a k-mesh, which is shifted off Γ, lacks the crystal's symmetry. For 107 bulk crystals with that warning, the HSE06 gaps were within 0.1 eV of VASP's. Its effect on the slabs is untested.", "warnings": ["Only those faces of Rb₂S₅ that have small cells were tried, so it may have one of lower energy.", "Nothing tests how far the two crystals would react in time, or whether this interface could be grown. Other faces, endings or oxygen contents can give very different values."], "substrate": {"formula": "Rb2S5", "space_group": "P2_12_12_1", "lattice_lengths_A": [6.56, 6.819, 17.492], "face": "(001)", "cells_in_the_ending": 1, "outer_planes_before_relaxing": "S, RbS₂ at 0.7 Å, S at 1.2 Å, RbS at 3.1 Å", "on_the_relaxed_bare_face": "each element's outermost atom lies at a depth of 0.0 Å for S and 0.5 Å for Rb", "hse06_gap_eV": 2.76, "r2scan_rvv10_gap_without_spin_orbit_coupling_eV": 1.99, "spin_orbit_coupling_included": true, "bare_ionisation_energy_eV": 5.16, "bare_electron_affinity_eV": 2.4}, "film": {"formula": "InSe", "space_group": "R3m", "lattice_lengths_A": [4.022, 4.022, 25.297], "face": "(0001)", "cells_in_the_ending": 1, "outer_planes_before_relaxing": "Se, In at 1.3 Å", "on_the_relaxed_bare_face": "each element's outermost atom lies at a depth of 0.0 Å for Se and 1.3 Å for In", "note": "The lattice lengths are the unstrained crystal's, and the bare levels the strained film's.", "hse06_gap_eV": 1.12, "r2scan_rvv10_gap_without_spin_orbit_coupling_eV": 0.8, "spin_orbit_coupling_included": true, "bare_ionisation_energy_eV": 5.64, "bare_electron_affinity_eV": 4.51}, "fit": "10 cells of InSe(0001) on 3 of Rb₂S₅(001), with [10-10] along [010], in 134.2 Å² and 246 atoms; the film is strained by −2.1% and −2.1% in the plane and +1.6% along its normal", "values": {"valence_offset_eV": -0.3, "conduction_offset_eV": -1.93, "work_of_separation_J_per_m2": 0.22, "shortest_distance_across_A": 3.44, "interface_dipole_eV": 0.18, "alignment": "staggered (type II), with the lower conduction edge in InSe and the higher valence edge in Rb₂S₅"}, "standard_errors": {}, "definitions": {"valence_offset_eV": "The film's valence edge less the substrate's.", "conduction_offset_eV": "The film's conduction edge less the substrate's.", "work_of_separation_J_per_m2": "The energy to part the interface into two relaxed slabs, with the film still strained.", "shortest_distance_across_A": "The shortest distance between an atom of the substrate and one of the film.", "interface_dipole_eV": "How far joining raises the film's levels against the substrate's, from where a common vacuum level puts them."}, "search": ["the learned potential PET-MAD, with D3's dispersion, relaxed 32 placings, and has a work of separation of 0.26 J/m² for this one", "Rb₂S₅ ends, before relaxing and in one cell of its face, in S, RbS₂ at 0.7 Å, S at 1.2 Å, RbS at 3.1 Å", "InSe ends, before relaxing and in one cell of its face, in Se, In at 1.3 Å"], "other_endings": [], "bonding": "shortest distance across 3.44 Å (Se–S, the film's atom first); contacts within 1.17 times their covalent radii and 0.7 Å of both atoms' shortest: Se–Rb 3.0 per nm² at 3.57–3.90 Å", "structure": {"cell_A": [[0.0, 6.819, 0.0], [-19.681, 0.0, 0.0], [0.0, 0.0, 64.0]], "symbols": "S Rb S S S S Rb Rb S S S S Rb S S Rb S S S S Rb Rb S S S S Rb S S Rb S S S S Rb Rb S S S S Rb S S Rb S S S S Rb Rb S S S S Rb S S Rb S S S S Rb Rb S S S S Rb S S Rb S S S S Rb Rb S S S S Rb S S Rb S S S S Rb Rb S S S S Rb S S Rb S S S S Rb Rb S S S S Rb S S Rb S S S S Rb Rb S S S S Rb S Se In In Se Se In In Se Se In In Se Se In In Se Se In In Se Se In In Se Se In In Se Se In In Se Se In In Se Se In In Se Se In In Se Se In In Se Se In In Se Se In In Se Se In In Se Se In In Se Se In In Se Se In In Se Se In In Se Se In In Se Se In In Se Se In In Se Se In In Se Se In In Se Se In In Se Se In In Se Se In In Se Se In In Se Se In In Se Se In In Se", "substrate_atoms": 126, "positions_from_the_learned_potential_A": [[-6.98, 2.66, 7.13], [-10.28, 5.05, 7.68], [-10.17, 1.65, 7.7], [-8.2, 1.19, 7.92], [-6.98, 4.34, 8.4], [-12.46, 4.0, 10.1], [-12.34, 0.57, 10.26], [-9.06, 2.84, 10.78], [-9.22, 6.25, 10.99], [-10.29, 5.95, 12.71], [-11.43, 2.27, 13.16], [-6.84, 1.7, 13.25], [-7.06, 5.13, 13.38], [-10.2, 0.79, 13.95], [-9.48, 4.2, 15.86], [-12.62, 1.72, 16.43], [-12.84, 5.11, 16.56], [-8.25, 5.68, 16.66], [-9.39, 2.54, 17.11], [-10.44, 2.86, 18.83], [-10.62, 6.27, 19.03], [-7.34, 3.96, 19.54], [-7.16, 0.55, 19.73], [-12.67, 0.87, 21.45], [-11.53, 4.55, 21.91], [-9.56, 5.11, 22.0], [-9.34, 1.69, 22.13], [-12.76, 6.03, 22.7], [-6.92, 2.62, 24.61], [-10.34, 5.1, 25.18], [-10.12, 1.7, 25.31], [-8.15, 1.14, 25.4], [-7.01, 4.28, 25.85], [-12.49, 3.97, 27.56], [-12.36, 0.53, 27.85], [-9.03, 2.84, 28.32], [-9.19, 6.22, 28.64], [-10.26, 6.14, 30.39], [-11.55, 2.46, 30.47], [-6.87, 1.77, 30.82], [-7.06, 5.18, 31.23], [-10.23, 1.16, 31.39], [-0.42, 2.66, 7.13], [-3.72, 5.05, 7.68], [-3.61, 1.65, 7.7], [-1.64, 1.19, 7.92], [-0.42, 4.34, 8.4], [-5.9, 4.0, 10.1], [-5.78, 0.57, 10.26], [-2.5, 2.84, 10.78], [-2.66, 6.25, 10.99], [-3.73, 5.95, 12.71], [-4.87, 2.27, 13.16], [-0.28, 1.7, 13.25], [-0.5, 5.13, 13.38], [-3.64, 0.79, 13.95], [-2.92, 4.2, 15.86], [-6.06, 1.72, 16.43], [-6.28, 5.11, 16.56], [-1.69, 5.68, 16.66], [-2.83, 2.54, 17.11], [-3.88, 2.86, 18.83], [-4.06, 6.27, 19.03], [-0.78, 3.96, 19.54], [-0.6, 0.55, 19.73], [-6.11, 0.87, 21.45], [-4.97, 4.55, 21.91], [-3.0, 5.11, 22.0], [-2.78, 1.69, 22.13], [-6.2, 6.03, 22.7], [-0.36, 2.62, 24.61], [-3.78, 5.1, 25.18], [-3.56, 1.7, 25.31], [-1.59, 1.14, 25.4], [-0.45, 4.28, 25.85], [-5.94, 3.96, 27.57], [-5.79, 0.51, 27.86], [-2.49, 2.84, 28.33], [-2.62, 6.21, 28.6], [-3.68, 6.04, 30.35], [-4.93, 2.37, 30.59], [-0.33, 1.85, 30.82], [-0.45, 5.25, 31.19], [-3.62, 0.99, 31.44], [-13.54, 2.66, 7.13], [-16.84, 5.05, 7.68], [-16.73, 1.65, 7.7], [-14.76, 1.19, 7.92], [-13.54, 4.34, 8.4], [-19.02, 4.0, 10.1], [-18.9, 0.57, 10.26], [-15.62, 2.84, 10.78], [-15.78, 6.25, 10.99], [-16.85, 5.95, 12.71], [-17.99, 2.27, 13.16], [-13.4, 1.7, 13.25], [-13.62, 5.13, 13.38], [-16.76, 0.79, 13.95], [-16.04, 4.2, 15.86], [-19.18, 1.72, 16.43], [-19.4, 5.11, 16.56], [-14.81, 5.68, 16.66], [-15.95, 2.54, 17.11], [-17.0, 2.86, 18.83], [-17.18, 6.27, 19.03], [-13.9, 3.96, 19.54], [-13.72, 0.55, 19.73], [-19.23, 0.87, 21.45], [-18.09, 4.55, 21.91], [-16.12, 5.11, 22.0], [-15.9, 1.69, 22.13], [-19.32, 6.03, 22.7], [-13.48, 2.62, 24.61], [-16.9, 5.1, 25.18], [-16.68, 1.7, 25.31], [-14.71, 1.14, 25.4], [-13.57, 4.28, 25.85], [-19.05, 3.96, 27.56], [-18.93, 0.52, 27.85], [-15.6, 2.85, 28.31], [-15.77, 6.24, 28.62], [-16.79, 6.22, 30.4], [-18.12, 2.52, 30.48], [-13.47, 1.9, 30.83], [-13.58, 5.26, 31.08], [-16.72, 1.25, 31.34], [-9.51, 1.88, 56.87], [-7.54, 0.74, 55.56], [-7.55, 0.74, 52.77], [-11.48, 5.28, 51.45], [-7.55, 0.74, 48.3], [-9.52, 6.42, 46.99], [-9.52, 6.42, 44.2], [-7.55, 0.74, 42.88], [-9.52, 6.42, 39.74], [-7.55, 5.28, 38.45], [-5.57, 1.89, 35.62], [-9.49, 6.4, 34.34], [-13.45, 1.88, 56.87], [-11.48, 0.74, 55.56], [-11.48, 0.74, 52.77], [-15.42, 5.28, 51.45], [-11.48, 0.74, 48.3], [-13.45, 6.42, 46.99], [-13.45, 6.42, 44.2], [-11.48, 0.74, 42.88], [-13.45, 6.42, 39.74], [-11.48, 5.28, 38.43], [-9.52, 1.88, 35.62], [-13.45, 6.42, 34.36], [-11.48, 5.29, 56.87], [-9.51, 4.15, 55.56], [-9.52, 4.15, 52.77], [-13.45, 1.87, 51.45], [-9.52, 4.15, 48.3], [-11.48, 3.01, 46.99], [-11.48, 3.01, 44.2], [-9.52, 4.15, 42.88], [-11.48, 3.01, 39.74], [-9.52, 1.88, 38.42], [-7.54, 5.27, 35.69], [-11.48, 3.02, 34.28], [-17.38, 1.88, 56.87], [-15.42, 0.74, 55.56], [-15.42, 0.74, 52.77], [-19.36, 5.28, 51.45], [-15.42, 0.74, 48.3], [-17.39, 6.42, 46.99], [-17.39, 6.42, 44.2], [-15.42, 0.74, 42.88], [-17.39, 6.42, 39.74], [-15.42, 5.28, 38.43], [-13.45, 1.92, 35.62], [-17.4, 6.4, 34.34], [-15.41, 5.29, 56.87], [-13.45, 4.15, 55.56], [-13.45, 4.15, 52.77], [-17.39, 1.87, 51.45], [-13.45, 4.15, 48.3], [-15.42, 3.01, 46.99], [-15.42, 3.01, 44.2], [-13.45, 4.15, 42.88], [-15.42, 3.01, 39.74], [-13.45, 1.87, 38.42], [-11.46, 5.27, 35.65], [-15.42, 3.02, 34.28], [-1.64, 1.88, 56.87], [-19.35, 0.74, 55.56], [-19.36, 0.74, 52.77], [-3.61, 5.28, 51.45], [-19.36, 0.74, 48.3], [-1.64, 6.42, 46.99], [-1.64, 6.42, 44.2], [-19.36, 0.74, 42.88], [-1.64, 6.42, 39.74], [-19.36, 5.28, 38.44], [-17.38, 1.88, 35.62], [-1.64, 6.42, 34.34], [-19.35, 5.29, 56.87], [-17.38, 4.15, 55.56], [-17.39, 4.15, 52.77], [-1.64, 1.87, 51.45], [-17.39, 4.15, 48.3], [-19.36, 3.01, 46.99], [-19.36, 3.01, 44.2], [-17.39, 4.15, 42.88], [-19.36, 3.01, 39.74], [-17.39, 1.88, 38.42], [-15.43, 5.26, 35.66], [-19.35, 3.03, 34.29], [-5.57, 1.88, 56.87], [-3.61, 0.74, 55.56], [-3.61, 0.74, 52.77], [-7.55, 5.28, 51.45], [-3.61, 0.74, 48.3], [-5.58, 6.42, 46.99], [-5.58, 6.42, 44.2], [-3.61, 0.74, 42.88], [-5.58, 6.42, 39.74], [-3.61, 5.28, 38.43], [-1.64, 1.91, 35.62], [-5.59, 6.42, 34.33], [-3.61, 5.29, 56.87], [-1.64, 4.15, 55.56], [-1.64, 4.15, 52.77], [-5.58, 1.87, 51.45], [-1.64, 4.15, 48.3], [-3.61, 3.01, 46.99], [-3.61, 3.01, 44.2], [-1.64, 4.15, 42.88], [-3.61, 3.01, 39.74], [-1.64, 1.87, 38.42], [-19.35, 5.26, 35.68], [-3.61, 3.03, 34.29], [-7.54, 5.29, 56.87], [-5.58, 4.15, 55.56], [-5.58, 4.15, 52.77], [-9.52, 1.87, 51.45], [-5.58, 4.15, 48.3], [-7.55, 3.01, 46.99], [-7.55, 3.01, 44.2], [-5.58, 4.15, 42.88], [-7.55, 3.01, 39.74], [-5.58, 1.87, 38.42], [-3.62, 5.27, 35.64], [-7.55, 3.03, 34.3]], "relaxed_positions_A": [[-6.98, 2.66, 7.13], [-10.28, 5.05, 7.68], [-10.17, 1.65, 7.7], [-8.2, 1.19, 7.92], [-6.98, 4.34, 8.4], [-12.46, 4.0, 10.1], [-12.34, 0.57, 10.26], [-9.06, 2.84, 10.78], [-9.22, 6.25, 10.99], [-10.29, 5.95, 12.71], [-11.43, 2.27, 13.16], [-6.84, 1.7, 13.25], [-7.06, 5.13, 13.38], [-10.2, 0.79, 13.95], [-9.48, 4.2, 15.86], [-12.62, 1.72, 16.43], [-12.84, 5.11, 16.56], [-8.25, 5.68, 16.66], [-9.39, 2.54, 17.11], [-10.44, 2.86, 18.83], [-10.62, 6.27, 19.03], [-7.34, 3.96, 19.54], [-7.16, 0.55, 19.73], [-12.67, 0.87, 21.45], [-11.53, 4.55, 21.91], [-9.56, 5.11, 22.0], [-9.34, 1.69, 22.13], [-12.76, 6.03, 22.7], [-6.92, 2.62, 24.61], [-10.34, 5.1, 25.18], [-10.12, 1.7, 25.31], [-8.15, 1.14, 25.4], [-7.01, 4.28, 25.85], [-12.5, 3.96, 27.58], [-12.35, 0.55, 27.81], [-9.03, 2.83, 28.29], [-9.21, 6.23, 28.63], [-10.24, 6.16, 30.4], [-11.55, 2.45, 30.47], [-6.87, 1.76, 30.85], [-7.04, 5.18, 31.08], [-10.21, 1.19, 31.39], [-0.42, 2.66, 7.13], [-3.72, 5.05, 7.68], [-3.61, 1.65, 7.7], [-1.64, 1.19, 7.92], [-0.42, 4.34, 8.4], [-5.9, 4.0, 10.1], [-5.78, 0.57, 10.26], [-2.5, 2.84, 10.78], [-2.66, 6.25, 10.99], [-3.73, 5.95, 12.71], [-4.87, 2.27, 13.16], [-0.28, 1.7, 13.25], [-0.5, 5.13, 13.38], [-3.64, 0.79, 13.95], [-2.92, 4.2, 15.86], [-6.06, 1.72, 16.43], [-6.28, 5.11, 16.56], [-1.69, 5.68, 16.66], [-2.83, 2.54, 17.11], [-3.88, 2.86, 18.83], [-4.06, 6.27, 19.03], [-0.78, 3.96, 19.54], [-0.6, 0.55, 19.73], [-6.11, 0.87, 21.45], [-4.97, 4.55, 21.91], [-3.0, 5.11, 22.0], [-2.78, 1.69, 22.13], [-6.2, 6.03, 22.7], [-0.36, 2.62, 24.61], [-3.78, 5.1, 25.18], [-3.56, 1.7, 25.31], [-1.59, 1.14, 25.4], [-0.45, 4.28, 25.85], [-5.95, 3.96, 27.59], [-5.78, 0.54, 27.83], [-2.49, 2.84, 28.3], [-2.64, 6.22, 28.6], [-3.67, 6.04, 30.36], [-4.93, 2.35, 30.6], [-0.35, 1.84, 30.85], [-0.43, 5.25, 31.06], [-3.61, 0.99, 31.46], [-13.54, 2.66, 7.13], [-16.84, 5.05, 7.68], [-16.73, 1.65, 7.7], [-14.76, 1.19, 7.92], [-13.54, 4.34, 8.4], [-19.02, 4.0, 10.1], [-18.9, 0.57, 10.26], [-15.62, 2.84, 10.78], [-15.78, 6.25, 10.99], [-16.85, 5.95, 12.71], [-17.99, 2.27, 13.16], [-13.4, 1.7, 13.25], [-13.62, 5.13, 13.38], [-16.76, 0.79, 13.95], [-16.04, 4.2, 15.86], [-19.18, 1.72, 16.43], [-19.4, 5.11, 16.56], [-14.81, 5.68, 16.66], [-15.95, 2.54, 17.11], [-17.0, 2.86, 18.83], [-17.18, 6.27, 19.03], [-13.9, 3.96, 19.54], [-13.72, 0.55, 19.73], [-19.23, 0.87, 21.45], [-18.09, 4.55, 21.91], [-16.12, 5.11, 22.0], [-15.9, 1.69, 22.13], [-19.32, 6.03, 22.7], [-13.48, 2.62, 24.61], [-16.9, 5.1, 25.18], [-16.68, 1.7, 25.31], [-14.71, 1.14, 25.4], [-13.57, 4.28, 25.85], [-19.07, 3.95, 27.58], [-18.92, 0.54, 27.82], [-15.61, 2.86, 28.28], [-15.78, 6.26, 28.61], [-16.76, 6.23, 30.42], [-18.14, 2.5, 30.47], [-13.47, 1.89, 30.86], [-13.56, 5.25, 30.97], [-16.72, 1.28, 31.35], [-9.51, 1.88, 56.86], [-7.54, 0.74, 55.54], [-7.54, 0.74, 52.75], [-11.48, 5.28, 51.44], [-7.55, 0.74, 48.29], [-9.51, 6.42, 46.97], [-9.51, 6.42, 44.19], [-7.54, 0.74, 42.87], [-9.51, 6.42, 39.72], [-7.54, 5.28, 38.43], [-5.58, 1.88, 35.6], [-9.49, 6.39, 34.34], [-13.44, 1.88, 56.86], [-11.48, 0.74, 55.54], [-11.48, 0.74, 52.75], [-15.42, 5.28, 51.44], [-11.48, 0.74, 48.29], [-13.45, 6.42, 46.97], [-13.45, 6.42, 44.19], [-11.48, 0.74, 42.87], [-13.45, 6.42, 39.72], [-11.48, 5.28, 38.41], [-9.51, 1.88, 35.61], [-13.45, 6.42, 34.35], [-11.48, 5.29, 56.86], [-9.51, 4.15, 55.54], [-9.51, 4.15, 52.75], [-13.45, 1.87, 51.44], [-9.51, 4.15, 48.29], [-11.48, 3.01, 46.97], [-11.48, 3.01, 44.19], [-9.51, 4.15, 42.87], [-11.48, 3.01, 39.72], [-9.51, 1.87, 38.4], [-7.54, 5.26, 35.67], [-11.48, 3.02, 34.28], [-17.38, 1.88, 56.86], [-15.41, 0.74, 55.54], [-15.42, 0.74, 52.75], [-19.35, 5.28, 51.44], [-15.42, 0.74, 48.29], [-17.39, 6.42, 46.97], [-17.38, 6.42, 44.19], [-15.42, 0.74, 42.87], [-17.39, 6.42, 39.72], [-15.42, 5.28, 38.42], [-13.45, 1.9, 35.6], [-17.4, 6.39, 34.34], [-15.41, 5.29, 56.86], [-13.44, 4.15, 55.54], [-13.45, 4.15, 52.75], [-17.38, 1.87, 51.44], [-13.45, 4.15, 48.29], [-15.42, 3.01, 46.97], [-15.42, 3.01, 44.19], [-13.45, 4.15, 42.87], [-15.42, 3.01, 39.72], [-13.45, 1.87, 38.4], [-11.47, 5.26, 35.64], [-15.42, 3.02, 34.27], [-1.63, 1.88, 56.86], [-19.35, 0.74, 55.54], [-19.35, 0.74, 52.75], [-3.61, 5.28, 51.44], [-19.35, 0.74, 48.29], [-1.64, 6.42, 46.97], [-1.64, 6.42, 44.19], [-19.35, 0.74, 42.87], [-1.64, 6.42, 39.72], [-19.36, 5.28, 38.43], [-17.38, 1.88, 35.6], [-1.63, 6.41, 34.33], [-19.35, 5.29, 56.86], [-17.38, 4.15, 55.54], [-17.38, 4.15, 52.75], [-1.64, 1.87, 51.44], [-17.39, 4.15, 48.29], [-19.35, 3.01, 46.97], [-19.35, 3.01, 44.19], [-17.38, 4.15, 42.87], [-19.35, 3.01, 39.72], [-17.39, 1.87, 38.4], [-15.43, 5.26, 35.64], [-19.35, 3.02, 34.28], [-5.57, 1.88, 56.86], [-3.6, 0.74, 55.54], [-3.61, 0.74, 52.75], [-7.54, 5.28, 51.44], [-3.61, 0.74, 48.29], [-5.58, 6.42, 46.97], [-5.58, 6.42, 44.19], [-3.61, 0.74, 42.87], [-5.58, 6.42, 39.72], [-3.61, 5.28, 38.41], [-1.64, 1.89, 35.6], [-5.59, 6.4, 34.32], [-3.6, 5.29, 56.86], [-1.64, 4.15, 55.54], [-1.64, 4.15, 52.75], [-5.58, 1.87, 51.44], [-1.64, 4.15, 48.29], [-3.61, 3.01, 46.97], [-3.61, 3.01, 44.19], [-1.64, 4.15, 42.87], [-3.61, 3.01, 39.72], [-1.64, 1.87, 38.4], [-19.35, 5.26, 35.66], [-3.61, 3.02, 34.28], [-7.54, 5.29, 56.86], [-5.57, 4.15, 55.54], [-5.58, 4.15, 52.75], [-9.51, 1.87, 51.44], [-5.58, 4.15, 48.29], [-7.55, 3.01, 46.97], [-7.54, 3.01, 44.19], [-5.58, 4.15, 42.87], [-7.55, 3.01, 39.72], [-5.58, 1.87, 38.4], [-3.62, 5.27, 35.63], [-7.55, 3.02, 34.29]], "largest_force_eV_per_A": 0.049}, "run_times": ["structure search with the learned potential PET-MAD and D3 (246 atoms): 435 s on 16 vCPUs (AMD EPYC).", "r²SCAN+rVV10 potentials and edges of a bulk crystal in our DFT code, 2 runs (4 to 28 atoms): 8 to 16 s each on 16 vCPUs (AMD EPYC, Intel Xeon).", "HSE06 band edges of a bulk crystal in our DFT code (28 atoms): 35 s on 60 vCPUs (Intel Xeon).", "HSE06 band edges of a bulk crystal in our DFT code (4 atoms): 13 s on 16 vCPUs (AMD EPYC).", "r²SCAN+rVV10 relaxation of a slab in our DFT code (246 atoms): 946 s on 60 vCPUs (AMD EPYC).", "r²SCAN+rVV10 single point of a slab in our DFT code (246 atoms): 355 s on 60 vCPUs (Intel Xeon).", "r²SCAN+rVV10 relaxation of a slab in our DFT code, 2 runs (120 to 126 atoms): 116 to 233 s each on 16 vCPUs (AMD EPYC, Intel Xeon).", "r²SCAN+rVV10 single point of a slab in our DFT code, 2 runs (120 to 126 atoms): 63 to 168 s each on 16 vCPUs (AMD EPYC)."]}